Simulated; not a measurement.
{"reaction": "WO(OH)3F + H2O → WO(OH)4 + HF", "what": "Protolysis in the gas: the OH of H2O takes the place of F on W, and that leaves with its H.", "about": "One reaction of two uncharged molecules in the gas. The first is a precursor for atomic layer or chemical vapour deposition, a fragment of one or the product of its earlier exchanges, and the other a co-reactant, etchant, by-product or radical that it may meet. Such reactions run where doses overlap, and are only analogues of those on a surface. The reaction was listed by rule, so the same pair may react faster in another way, and its molecules may never have been made. Each is taken as a monomer, though some, such as BH3 and many of Al's, dimerise. Formulas show which atoms are joined, and no multiple bonds.", "method": {"program": "PySCF 2.15.1, in Gaussian basis sets with density fitting. Elements beyond Kr have scalar-relativistic core potentials, and lighter ones no relativity.", "search": "The learned potential OrbMol-v2 searched each molecule's shapes, conformers and spins. It sought the path from random guesses with the bonds half made, and by drawing the free molecules together, and followed each saddle down on both sides. Isomers of one complex are taken to interconvert freely.", "structures": "The lowest few forms of each molecule and the lowest path's saddles were relaxed in ωB97X-D3(BJ), in def2-TZVP with def2-SVP on C and H. So were that path's intermediates, and the reactants' complex and the deepest one where the potential binds them by over 34 kJ/mol, in one whole spin. That functional also gave the harmonic vibrations (by finite differences), the dipoles, the Mayer bond orders and the Hirshfeld charges, whose free atoms are spherical, spin-restricted Hartree–Fock ones.", "energies": "Single points on those structures in def2-TZVPD, with no counterpoise correction. ωB97M-V is the main method, and each molecule has the spin that is lowest in it. Open shells are unrestricted, and so is a singlet saddle, pair's complex or molecule with a partly filled d shell, where ωB97X-D3(BJ) finds that lower. Those states were tested for stability only in that functional, from which the others start. The d⁰ molecules of Cr, Ru and Os were tested too, unless a doubt says otherwise, but are taken as open shells only where all four functionals prefer that by 8 kJ/mol or more, since exact exchange favours it. Other singlet molecules are restricted and untested. r²SCAN has no exact exchange, and usually puts barriers too low. Spin–orbit coupling is left out, but for the levels of free O, OH and halogen atoms, which are from separate first-order PBE0 runs in our DFT code.", "CCSD(T)": "On restricted Hartree–Fock orbitals with a frozen core, in def2-TZVPP, plus MP2's change on going to def2-QZVPP. It isn't extrapolated to a complete basis. Transition metals' outer s and p shells, and the d shells of Ga to Br and In to I, are correlated in these valence bases with no counterpoise correction, which overbinds their saddles and complexes (by up to 26 kJ/mol, or 39%, in a few tests in MP2).", "thermal_terms": "Ideal gases at 1 bar, of rigid rotors with unscaled harmonic vibrations, each in one conformer. The entropy of modes under about 100 cm⁻¹ is damped by Grimme's formula. All the methods share these terms.", "rates": "Transition-state theory from the free reactants over each saddle, with Eckart's tunnelling. That is in series with their meeting, as hard spheres 5 Å across, and with the products' parting, by detailed balance with such a meeting (or for a single product, with its falling apart at kT/h). They're forward rates, in the limit of high pressure, with any complex in a steady state. An error of 10 kJ/mol changes one eightfold at 300 °C. The shared entropies' error can be tenfold too, and isn't in the spread."}, "known_errors": ["Against measurements on small molecules, ωB97M-V missed three of our five marks. Its reaction enthalpies are off by 7 kJ/mol on average (8%) in 27 cases with no transition metal, which passed, and by 20 (24%) in 14 with one, which missed. Its 16 rates of abstraction are off threefold on average, which passed. Its 12 other rates are off twentyfold, and their changes between like cases by 106%, which missed. The worst are its only two of transition metals: Ti(NMe2)4 with NH3 is ten million times too slow, for no known reason, and Fe(CO)4 with H2, which changes spin, 20,000 times too fast. Its 20 activation energies are off by 7 kJ/mol (42%), which missed. In that order CCSD(T), which lacks that Ti case, is off by 6%, 16%, elevenfold, eightfold and 21%. Four more cases have no calculated rate. Nearly all the rates are of silanes and germanes, and none is of Mo, W, Ru, Rh or Ir, nor of an exchange between centres, a silylation, an addition to an oxo or a transfer of O.", "In 47 random cases with a rate, most of them small, a separate search from other random starts gave one over ten times higher in 1 (2%), by 300,000 times, and over ten times lower in 2.", "DFT refines only the potential's lowest saddle for a stage, unless that fails. "], "molecules": {"WO(OH)3F": {"spin": "singlet", "reacting_bonds": ["W–F 1.91 Å, order 0.87"], "charges_e": ["W +0.91"], "dipole_D": 3.08, "symmetry_number": 1}, "H2O": {"spin": "singlet", "reacting_bonds": ["H–O 0.96 Å, order 1.00"], "dipole_D": 2.05, "symmetry_number": 2}, "WO(OH)4": {"spin": "singlet", "reacting_bonds": ["W–O 1.90 Å, order 1.10"], "charges_e": ["W +0.90"], "dipole_D": 3.22, "symmetry_number": 1}, "HF": {"spin": "singlet", "reacting_bonds": ["H–F 0.93 Å, order 0.97"], "dipole_D": 1.9, "symmetry_number": 1}}, "reaction_enthalpy_at_298_K_kJ_mol": {"ωB97M-V": 47.3, "PW6B95-D3(BJ)": 47.0, "PBE0-D3(BJ)": 45.2, "r²SCAN-D4": 50.0, "CCSD(T)": 42.0, "range": "8.0 kJ/mol, 17% of their mean size", "signs": "agree"}, "of_which_zero_point_kJ_mol": -1.6, "reaction_entropy_at_298_K_J_mol_K": -2.5, "ωB97M-V_reaction_free_energy_at_1_bar_kJ_mol": {"100 °C": 48.3, "200 °C": 48.5, "300 °C": 48.6, "400 °C": 48.6}, "paths": [{"whole_spin": "singlet", "tries": 300, "path": "The lowest found. A lower one may exist.", "stages": [{"saddle_between": "the reactants' complex and the products' complex, by descents in DFT", "imaginary_mode_cm-1": "284i", "enthalpy_over_the_free_reactants_at_298_K_kJ_mol": {"ωB97M-V": 9.8, "PW6B95-D3(BJ)": 12.4, "PBE0-D3(BJ)": 7.2, "r²SCAN-D4": 0.8, "CCSD(T)": 8.9, "range": "11.6 kJ/mol, of values near zero", "signs": "too near zero to tell"}, "of_which_zero_point_kJ_mol": 4.7, "entropy_at_298_K_J_mol_K": -161.4, "parting": ["W–F 2.43 Å, order 0.24", "H–O 1.27 Å, order 0.42"], "forming": ["W–O 2.09 Å, order 0.67", "H–F 1.10 Å, order 0.56"], "charge_on_the_first_reactants_atoms_e": -0.03, "structure_Å": "W 0.00 0.00 0.00; F -2.00 -0.67 -1.21; O -1.39 0.54 1.18; H -2.28 0.18 1.03; O 0.11 -1.67 0.88; H -0.07 -1.75 1.82; O 0.71 -0.74 -1.56; H 0.17 -1.24 -2.18; O 1.26 0.93 0.61; O -0.92 1.33 -1.32; H -1.73 0.37 -1.46; H -1.32 2.10 -0.88"}], "lowest_complexes_found": [{"what": "the reactants' complex", "enthalpy_over_the_free_reactants_at_298_K_kJ_mol": {"ωB97M-V": -49.4, "PW6B95-D3(BJ)": -45.1, "PBE0-D3(BJ)": -43.7, "r²SCAN-D4": -48.8, "range": "5.7 kJ/mol, 12% of their mean size", "signs": "agree"}, "entropy_at_298_K_J_mol_K": -138.1, "parting": ["W–F 1.92 Å, order 0.89", "H–O 0.97 Å, order 0.96"], "forming": ["W–O 2.44 Å, order 0.27", "H–F 2.68 Å, order 0.00"], "charge_on_the_first_reactants_atoms_e": -0.18}]}], "rates": {"°C": [100, 200, 300, 400], "log10_rate_constant_cm3_per_molecule_and_s": {"ωB97M-V": [-16.4, -15.8, -15.4, -15.1], "PW6B95-D3(BJ)": [-16.7, -16.0, -15.6, -15.3], "PBE0-D3(BJ)": [-16.1, -15.5, -15.2, -14.9], "r²SCAN-D4": [-16.4, -15.1, -14.7, -14.5], "CCSD(T)": [-16.2, -15.6, -15.3, -15.1], "range": [0.6, 0.9, 0.9, 0.8]}, "ωB97M-V_log10_chance_per_collision": [-7.2, -6.5, -6.2, -6.0], "ωB97M-V_limited_at_300_°C_by": "a saddle", "ωB97M-V_tunnelling_factor_at_the_highest_saddle": [1.0, 1.0, 1.0, 1.0]}, "run_times": ["search over shapes, conformers and spins, with the learned potential OrbMol-v2, 4 runs (2 to 10 atoms): 12 to 58 s each on 4 vCPUs (AMD EPYC, Intel Xeon).", "ωB97X-D3(BJ) relaxations and vibrations, and single points in four functionals, in PySCF, 2 runs (9 to 10 atoms): 645 to 736 s each on 8 vCPUs (AMD EPYC).", "ωB97X-D3(BJ) relaxations and vibrations, and single points in four functionals, in PySCF, 2 runs (2 to 3 atoms): 10 to 18 s each on 4 vCPUs (AMD EPYC).", "search for a reaction's path, with the learned potential OrbMol-v2, 2 runs (12 atoms): 450 to 668 s each on 16 vCPUs (AMD EPYC).", "ωB97X-D3(BJ) saddle search and vibrations, and single points in four functionals, in PySCF (12 atoms): 2,072 s on 8 vCPUs (AMD EPYC).", "ωB97X-D3(BJ) relaxation of a complex, its vibrations, and single points in four functionals, in PySCF (12 atoms): 1,067 s on 8 vCPUs (AMD EPYC).", "CCSD(T) in a triple-zeta basis, and MP2 in that and a quadruple-zeta one, in PySCF, 3 runs (9 to 12 atoms): 730 to 2,302 s each on 16 vCPUs (Intel Xeon).", "CCSD(T) in a triple-zeta basis, and MP2 in that and a quadruple-zeta one, in PySCF, 2 runs (2 to 3 atoms): 4 to 5 s each on 4 vCPUs (AMD EPYC)."]}